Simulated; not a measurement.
{"series": "The size of Na on a site of Ga in crystals with a gap, at the charge 0", "what_changes": "the host", "about": "These values are gathered from the members' own records, and the series may have further members that aren't given here. A pair of members is compared in the methods that have both. The methods disagree on it if two put it in opposite orders, each by more than any stated margin, and it's otherwise too close to tell if one is within that margin. Signs are counted likewise. A percentage is null where the mean size is within the margin. Agreement between methods doesn't show that they're right.", "quantities": [{"quantity": "the relaxation volume, in Å³", "methods_and_checks": ["Plane-wave PAW DFT, from supercells' stresses, with each method on its own lattice. Against measurements, and as a share of their mean size, HSE06 missed the volumes of 12 dopants in Si, Ge, GaAs and diamond by 20% on average, the pressure shifts of 16 levels in Si, Ge, GaAs and InP by 19%, and the traceless dipoles of 6 defects in Si and diamond by 26%, with every clear sign right. Most of those levels' shifts are largely the band's own. No other host was checked, and so no oxide or nitride."], "members": [{"member": "wurtzite GaN", "HSE06": 8.9, "DD-r²SCAN": 8.7, "r²SCAN": 7.9}, {"member": "zinc-blende GaAs", "HSE06": 14.3, "DD-r²SCAN": 13.9, "r²SCAN": 13.7}, {"member": "β-Ga2O3", "HSE06": 8.8, "DD-r²SCAN": 8.1, "r²SCAN": 8.2, "HSEsol": 8.0}], "agreement": {"margin": 0.7, "all methods": {"on_each_member's_sign": {"agree": 3, "disagree": 0}, "on_each_pair's_order": {"agree": 2, "disagree": 0, "too_close_to_tell": 1}}, "DD-r²SCAN against HSE06": {"on_each_member's_sign": {"agree": 3, "disagree": 0}, "on_each_pair's_order": {"agree": 2, "disagree": 0, "too_close_to_tell": 1}, "mean_difference": -0.433, "mean_absolute_difference_as_percent_of_the_mean_size": 4.1, "mean_absolute_difference_in_changes_between_members_as_percent_of_their_mean_size": 9.1}, "r²SCAN against HSE06": {"on_each_member's_sign": {"agree": 3, "disagree": 0}, "on_each_pair's_order": {"agree": 2, "disagree": 0, "too_close_to_tell": 1}, "mean_difference": -0.733, "mean_absolute_difference_as_percent_of_the_mean_size": 6.9, "mean_absolute_difference_in_changes_between_members_as_percent_of_their_mean_size": 7.3}}}]}